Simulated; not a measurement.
{"formula": "CaYBi", "space_group": "I4/mmm", "property": "a calculation that gave no result", "of": {"calculation": "magnetocrystalline anisotropy", "settings": {"functional": "r2SCAN", "self-consistent": false}}, "method": {"name": "magnetocrystalline anisotropy, for the crystal as relaxed in r²SCAN+rVV10", "program": "dft"}, "notes": ["The remaining notes are on the crystal's structure and ground state.", "r²SCAN+rVV10 can give a metal moments that are too large, or that the real one lacks, and can choose the wrong order."], "caution": "The crystal's structure or ground state is in some doubt; see the notes after the results.", "structure": {"cell": {"a": 4.744, "c": 16.9}, "sites": [["Ca", "4e", 0, 0, 0.1729], ["Y", "4c", 0, 0.5, 0], ["Bi", "4e", 0, 0, 0.3646]], "relaxed_in": "r²SCAN+rVV10", "starting_structure": "a guess, made by putting other elements into a structure that a learned potential had relaxed, and scaling its cell"}, "ground_state": {"method": "r²SCAN+rVV10", "program": "dft", "energy_above_hull_meV_per_atom": 25, "magnetic_order": "ferromagnetic", "kind_of_order_is_decided_in_this_method": false}, "notes_on_the_results": {"notes": ["The anisotropy is not settled, since the spins' response to spin–orbit coupling could not be solved.", "The remaining notes are on the crystal's structure and ground state.", "The magnetic order is undecided, since the lowest states are too close to rank with confidence."]}, "run_times": {"this_calculation": ["r²SCAN single point with force-theorem magnetic anisotropy, stopped by an error (6 atoms, 243 k-points, spin-polarised): 18 s on 16 vCPUs (AMD EPYC)."]}}